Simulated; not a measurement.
{"material": "I4/mmm SnF₄(001) on F-43m ZnSe(100)", "family": "junctions of semiconductors and insulators", "design": {"substrate": "ZnSe", "film": "SnF4", "fit": 1}, "method": "One abrupt interface between two stoichiometric slabs in vacuum, at 0 K, with the film strained to the substrate. Indices are on the axes of each space group's standard setting. Each crystal was relaxed beforehand in r²SCAN+rVV10 in VASP. The learned potential PET-MAD ranked its faces and endings, and with D3 chose the arrangement, and but for magnetic metals and some other magnets set the film's thinning and inner displacements and each slab's far face, which DFT holds as they are. r²SCAN+rVV10 in our DFT code (PAW, 480 eV, dipole correction) relaxed up to 6 Å on each side of the interface, and the same atoms of each slab alone, for up to three pairs of endings. The values are those of the pair with the highest work of separation less the cost of its two cuts, which is the potential's less what the bare slabs gain in DFT. Band edges are those of the unstrained bulk crystals in HSE06, plus any spin–orbit shift from r²SCAN in VASP, lined up by the atoms' potentials in each slab's middle, and followed to the interface along any field there.", "check_against_measurements": {"summary": "The valence offsets were compared with published measurements on 103 pairs, whatever face was measured, and the conduction offsets on 40, many of them derived from measured gaps. They were 0.91 and 0.93 eV off (root mean square). Half of the valence offsets were within 0.38 eV, but 19 missed by over 1 eV, and the worst by 3.9 eV. Sorted afterwards, those with a face that is said to be made neutral by a partly filled plane, or with a warning of a field, did no better than predicting no change, and those with a gap of over 6 eV were about 1.2 eV off. The work and the dipole are unchecked. About a fifth of the library was added after this comparison: most of its magnets, ordered alloys and semimetals, every crystal of over 24 atoms, and those with Pr, Nd or a noble gas.", "properties": {"valence offset": {"bar": "missed, with a mean error in a change of 0.92 eV, against a bar of 0.35 and 1.76 for predicting no change", "least_change_taken_as_resolved": "0.95 eV"}, "conduction offset": {"bar": "missed, with a mean error in a change of 0.70 eV, against a bar of 0.35 and 1.42 for predicting no change", "least_change_taken_as_resolved": "0.95 eV"}}}, "known_limit": "Our DFT code often warns that a k-mesh, which is shifted off Γ, lacks the crystal's symmetry. For 107 bulk crystals with that warning, the HSE06 gaps were within 0.1 eV of VASP's. Its effect on the slabs is untested.", "warnings": ["Nothing tests how far the two crystals would react in time, or whether this interface could be grown. Other faces, endings or oxygen contents can give very different values."], "caution": "Some of these results are doubtful; see the notes after them.", "substrate": {"formula": "ZnSe", "space_group": "F-43m", "lattice_lengths_A": [5.645, 5.645, 5.645], "face": "(100)", "cells_in_the_ending": 2, "outer_planes_before_relaxing": "Zn, Se₂ at 1.4 Å, Zn₂ at 2.8 Å", "on_the_relaxed_bare_face": "each element's outermost atom lies at a depth of 0.0 Å for Zn and 0.1 Å for Se", "hse06_gap_eV": 2.34, "r2scan_rvv10_gap_without_spin_orbit_coupling_eV": 1.87, "spin_orbit_coupling_included": true, "bare_ionisation_energy_eV": 5.85, "bare_electron_affinity_eV": 3.51}, "film": {"formula": "SnF4", "space_group": "I4/mmm", "lattice_lengths_A": [4.065, 4.065, 7.606], "face": "(001)", "cells_in_the_ending": 1, "outer_planes_before_relaxing": "F, SnF₂ at 1.9 Å", "on_the_relaxed_bare_face": "each element's outermost atom lies at a depth of 0.0 Å for F and 1.9 Å for Sn", "note": "The lattice lengths are the unstrained crystal's, and the bare levels the strained film's.", "hse06_gap_eV": 5.54, "r2scan_rvv10_gap_without_spin_orbit_coupling_eV": 4.07, "spin_orbit_coupling_included": true, "bare_ionisation_energy_eV": 12.62, "bare_electron_affinity_eV": 7.08}, "fit": "2 cells of SnF₄(001) on 2 of ZnSe(100), with [1-10] along [001], in 31.9 Å² and 78 atoms; the film is strained by −1.8% and −1.8% in the plane and +0.6% along its normal", "values": {"valence_offset_eV": -5.57, "conduction_offset_eV": -2.36, "work_of_separation_J_per_m2": 0.41, "shortest_distance_across_A": 2.29, "interface_dipole_eV": 1.21, "alignment": "a broken gap (type III), with the lower conduction edge in SnF₄ and the higher valence edge in ZnSe"}, "standard_errors": {"valence_offset_eV": 0.2, "conduction_offset_eV": 0.2, "interface_dipole_eV": 0.2}, "definitions": {"valence_offset_eV": "The film's valence edge less the substrate's.", "conduction_offset_eV": "The film's conduction edge less the substrate's.", "work_of_separation_J_per_m2": "The energy to part the interface into two relaxed slabs, with the film still strained.", "shortest_distance_across_A": "The shortest distance between an atom of the substrate and one of the film.", "interface_dipole_eV": "How far joining raises the film's levels against the substrate's, from where a common vacuum level puts them.", "standard_errors": "Rough allowances for tied endings, a field in a slab, charge in r²SCAN's bands or a semimetal's gap on the k-mesh. They aren't statistical, and leave out the method's own error."}, "search": ["the learned potential PET-MAD, with D3's dispersion, relaxed 32 placings of 2 pairs of endings, and has a work of separation of 0.60 J/m² for this one", "ZnSe(100) is made neutral by a partly filled outer plane, and ends, before relaxing and in 2 cells of its face, in Zn, Se₂ at 1.4 Å, Zn₂ at 2.8 Å", "SnF₄ ends, before relaxing and in one cell of its face, in F, SnF₂ at 1.9 Å"], "other_endings": ["in the same DFT with ZnSe ending in Se, Zn₂ at 1.4 Å, Se₂ at 2.8 Å, which ranks 0.54 J/m² behind: valence offset −4.78 eV, conduction offset −1.58 eV, dipole +0.60 eV and work of separation 0.16 J/m², with a bare ionisation energy of 7.24 eV for ZnSe and F–Se nearest across (its joined cell's furthest atom, of Zn, moved 0.50 Å)"], "bonding": "shortest distance across 2.29 Å (F–Zn, the film's atom first); contacts within 1.17 times their covalent radii and 0.7 Å of both atoms' shortest: none", "structure": {"cell_A": [[3.991, 3.991, 0.0], [-3.991, 3.991, 0.0], [0.0, 0.0, 51.84]], "symbols": "Zn Se Se Zn Zn Se Se Zn Zn Se Se Zn Zn Se Se Zn Zn Se Se Zn Zn Se Se Zn Zn Se Se Zn F Sn F F F F Sn F F F F Sn F F F F Sn F F F F Sn F F F F Sn F F F F Sn F F F F Sn F F F F Sn F F F F Sn F F F", "substrate_atoms": 28, "positions_from_the_learned_potential_A": [[1.99, 2.0, 6.7], [-0.25, 2.0, 6.82], [0.24, 5.99, 6.82], [3.99, 3.99, 8.28], [-0.0, 3.99, 8.28], [1.99, 3.98, 9.71], [-2.0, 4.0, 9.71], [2.0, 2.0, 11.12], [2.0, 5.99, 11.12], [-0.0, 2.0, 12.54], [-0.0, 5.99, 12.54], [0.0, 0.0, 13.95], [0.0, 3.99, 13.95], [2.0, 3.99, 15.36], [-2.0, 3.99, 15.36], [2.0, 2.0, 16.77], [-2.0, 2.0, 16.77], [0.0, 2.0, 18.18], [0.0, 5.99, 18.18], [-3.99, 3.99, 19.62], [0.01, 3.99, 19.6], [1.99, 3.99, 20.98], [-1.98, 3.99, 20.98], [-1.99, 5.99, 22.45], [-1.99, 1.99, 22.45], [0.01, 1.77, 23.84], [0.01, 6.22, 23.84], [0.01, 3.99, 24.38], [-1.98, 3.88, 45.14], [-1.97, 3.88, 43.26], [0.02, 3.88, 43.28], [2.03, 5.88, 43.28], [-1.97, 3.89, 41.37], [0.03, 1.9, 41.24], [0.03, 1.89, 39.35], [2.03, 5.88, 39.35], [0.03, 3.89, 39.35], [0.03, 1.89, 37.44], [-1.96, 3.89, 37.43], [-1.96, 3.89, 35.52], [0.03, 3.89, 35.52], [2.03, 5.88, 35.52], [-1.96, 3.89, 33.62], [0.03, 1.89, 33.6], [0.03, 1.89, 31.7], [2.03, 5.88, 31.7], [0.03, 3.89, 31.7], [0.03, 1.91, 29.78], [-2.08, 3.93, 29.71], [-1.97, 3.99, 27.84], [0.02, 3.68, 27.9], [1.73, 5.98, 27.67], [-1.7, 3.98, 25.93], [2.01, 3.88, 45.14], [2.02, 3.88, 43.26], [0.02, 7.87, 43.28], [-1.97, 5.88, 43.28], [2.02, 3.89, 41.37], [0.03, 5.89, 41.24], [0.03, 5.88, 39.35], [-1.96, 5.88, 39.35], [0.03, 7.88, 39.35], [0.03, 5.88, 37.44], [2.03, 3.89, 37.43], [2.03, 3.89, 35.52], [0.03, 7.88, 35.52], [-1.96, 5.88, 35.52], [2.03, 3.89, 33.62], [0.03, 5.88, 33.6], [0.03, 5.88, 31.7], [-1.96, 5.88, 31.7], [0.03, 7.88, 31.7], [0.03, 5.85, 29.78], [2.14, 3.94, 29.71], [2.02, 3.99, 27.83], [0.02, 0.26, 27.5], [-1.68, 5.98, 27.68], [1.74, 3.98, 25.93]], "relaxed_positions_A": [[1.99, 2.0, 6.7], [-0.25, 2.0, 6.82], [0.24, 5.99, 6.82], [3.99, 3.99, 8.28], [-0.0, 3.99, 8.28], [1.99, 3.98, 9.71], [-2.0, 4.0, 9.71], [2.0, 2.0, 11.12], [2.0, 5.99, 11.12], [0.0, 2.0, 12.54], [0.0, 5.99, 12.54], [0.0, 0.0, 13.95], [0.0, 3.99, 13.95], [2.0, 3.99, 15.36], [-2.0, 3.99, 15.36], [2.0, 2.0, 16.77], [-2.0, 2.0, 16.77], [0.0, 2.0, 18.18], [0.0, 5.99, 18.18], [-3.99, 3.99, 19.62], [0.0, 3.99, 19.6], [1.99, 3.99, 21.01], [-1.98, 3.99, 21.01], [-1.98, 5.98, 22.47], [-1.99, 1.99, 22.47], [0.01, 1.75, 23.88], [0.01, 6.22, 23.89], [0.01, 3.98, 24.33], [-1.99, 3.89, 45.07], [-1.98, 3.89, 43.19], [0.01, 3.89, 43.2], [2.01, 5.89, 43.2], [-1.98, 3.9, 41.29], [0.02, 1.91, 41.17], [0.02, 1.9, 39.27], [2.02, 5.89, 39.27], [0.02, 3.9, 39.27], [0.02, 1.9, 37.37], [-1.97, 3.9, 37.35], [-1.97, 3.9, 35.45], [0.02, 3.9, 35.45], [2.02, 5.89, 35.45], [-1.97, 3.9, 33.54], [0.02, 1.9, 33.53], [0.02, 1.9, 31.62], [2.02, 5.89, 31.62], [0.02, 3.9, 31.62], [0.02, 1.92, 29.72], [-2.08, 3.94, 29.63], [-1.98, 3.99, 27.74], [0.02, 3.69, 27.84], [1.71, 5.98, 27.64], [-1.71, 3.97, 25.85], [2.0, 3.89, 45.07], [2.01, 3.89, 43.19], [0.01, 7.88, 43.2], [-1.98, 5.89, 43.2], [2.01, 3.9, 41.29], [0.02, 5.9, 41.17], [0.02, 5.89, 39.27], [-1.97, 5.89, 39.27], [0.02, 7.89, 39.27], [0.02, 5.89, 37.37], [2.02, 3.9, 37.35], [2.02, 3.9, 35.45], [0.02, 7.89, 35.45], [-1.97, 5.89, 35.45], [2.02, 3.9, 33.54], [0.02, 5.89, 33.53], [0.02, 5.89, 31.62], [-1.97, 5.89, 31.62], [0.02, 7.89, 31.62], [0.02, 5.86, 29.72], [2.12, 3.94, 29.63], [2.01, 3.99, 27.74], [0.02, 0.28, 27.47], [-1.68, 5.98, 27.64], [1.74, 3.97, 25.85]], "largest_force_eV_per_A": 0.016}, "notes_on_the_results": {"warnings": ["ZnSe's bare levels, and so the dipole, are those of its partly filled plane, and may be far from a real surface's. So may the line-up, where the crystals hardly bond.", "In the slab of SnF₄, the elements' potentials have shifted from the bulk's by amounts that differ by 0.31 eV, and their mean places its edges.", "In r²SCAN's narrower gaps the two crystals' bands overlap, so charge that passes between them may make the offsets too small.", "Alone, the slab of ZnSe has rearranged, moving an atom of Zn by 1.2 Å, much as in the joined cell. Its bare levels are that slab's, and the work is measured against it."]}, "run_times": ["structure search with the learned potential PET-MAD and D3 (78 atoms): 353 s on 16 vCPUs (AMD EPYC).", "r²SCAN+rVV10 potentials and edges of a bulk crystal in our DFT code, 2 runs (2 to 5 atoms): 5 s each on 16 vCPUs (AMD EPYC, Intel Xeon).", "HSE06 band edges of a bulk crystal in our DFT code, 2 runs (2 to 5 atoms): 6 s each on 16 vCPUs (AMD EPYC).", "r²SCAN+rVV10 relaxation of a slab in our DFT code, 5 runs (28 to 78 atoms): 35 to 406 s each on 16 vCPUs (Intel Xeon).", "r²SCAN+rVV10 single point of a slab in our DFT code, 5 runs (28 to 78 atoms): 18 to 172 s each on 16 vCPUs (AMD EPYC, Intel Xeon)."]}